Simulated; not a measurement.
{"subject": "a clean grain boundary", "material": "IrAl (CsCl type)", "boundary": "Σ15 (5-12)[11-2] symmetric tilt boundary", "method": "Plane-wave PAW DFT in our DFT code, at 0 K, without vibrations or spin–orbit coupling. The cell is a periodic bicrystal of 88 atoms, with two equivalent boundaries about 13 Å apart. r²SCAN relaxed its atoms (to 0.01 eV/Å, from a shaken start in place of the program's test for saddles) and its third vector, with the other two held at r²SCAN's bulk lattice. The boundary's energy is the bicrystal's excess over the perfect crystal, on the same k-points in the plane. The work of separation is the energy to part one boundary into two faces in the same repeat, so it has no plastic work and no larger reconstruction. The faces are as the cut leaves them, and may keep part of the boundary. r²SCAN relaxed the faces on a coarser mesh, and their energy is on the bicrystal's. The values in PBEsol and RPBE are single points on r²SCAN's structures, scaled evenly to each method's own bulk volume. The bicrystal's mesh has 72 k-points, a Gaussian smearing of 0.15 eV is extrapolated to none, and the smooth cutoff's middle is 570 eV in r²SCAN, 450 eV in PBEsol and 450 eV in RPBE. The search for lower electronic states was on for these energies.", "search": "Potentials only proposed the structures. 344 trials, many with annealing, varied the grains' slide and the boundary's number of atoms, in repeats of up to 2 coincidence cells, at the crystal's own composition. Most ran on the learned potential NEP89, and the learned potential PET-MAD ranked the best. The first two searches, which were independent, ended on the same energy. r²SCAN relaxed 4 candidates, and this is the lowest that ended soundly, or the simplest within 0.003 J/m² plus 0.7% of it. The cut is the weakest that the potential found among 76 flat and wavy ones, with the two weakest compared in r²SCAN.", "lab_check": "Our energies of conducting compounds' boundaries have no lab check, as we found no usable measurement.", "our_tests": "These are of samples from all our crystals. Of 62 boundaries searched again, about three times as long and from other seeds, 4 fell by 3 to 5% in energy and no other by over 1%. In 30, grains 1.7 times as thick changed the energy by 1.3% on average (at most 6.5%), and the excess volume by 0.03 Å (10% of its mean). Relaxing 13 again, with no symmetry and the program's own tolerances and test for saddles, left 12 within 0.5%, while one grain of the other transformed. On six, VASP's r²SCAN was within 3% of our DFT code's in the work of separation, and in the energy within 4%, or 0.003 J/m² for a twin of 0.02.", "doubts": ["Its work of separation is an upper bound, as a larger repeat or a further search may find a weaker cut."], "geometry": {"relation": "The upper grain is the lower one turned by 180° about the boundary's normal.", "disorientation_deg": 48.2, "lower_grain's_directions": {"x": "[11-2]", "y": "[021]"}, "r²SCAN_lattice_constants_A": [2.994, 2.994, 2.994], "in_series": ["symmetric tilt about [11-2], at 78.5° (the tilt angle, which is 0° on (1-10))"]}, "boundary_energy_J_m2": {"r²SCAN": 1.576, "PBEsol": 1.533, "RPBE": 1.339}, "work_of_separation_J_m2": {"r²SCAN": 3.55, "PBEsol": 3.76, "RPBE": 2.95}, "agreement": "The methods agree on the sign of the boundary's energy, and span 15% of r²SCAN's value. The methods agree on the sign of the work of separation, and span 23% of r²SCAN's value.", "r²SCAN_form": {"about": "A bond joins unlike atoms within 3.24 Å, so any between like atoms go uncounted. An atom is disturbed if its nearest shells, of twelve or more atoms, lie, as a root mean square, over a tenth of the shortest bond from their places in either grain. A hole's radius is the distance from its middle to the nearest nucleus. Counts are for one boundary.", "excess_volume_A3_per_A2": 0.51, "repeat_in_coincidence_cells": 1, "repeat's_area_A2": 49.1, "the_boundary's_plane_is": "no mirror or glide plane", "disturbed_atoms_per_nm2": 36.7, "net_bonds_missing_per_nm2": 12.2, "bonds_cut_in_separation_per_nm2": 28.5, "shortest_distances_A": {"bicrystal": {"Al–Al": 2.52, "Al–Ir": 2.44, "Ir–Ir": 2.5}, "bulk": {"Al–Al": 2.99, "Al–Ir": 2.59, "Ir–Ir": 2.99}}, "roomiest_hole's_radius_A": {"bicrystal": 2.26, "bulk": 1.67}}, "r²SCAN_sites": {"about": "The 12 most disturbed of the boundary's unlike sites, and then the bulk's.", "columns": ["element", "height_over_the_boundary_A", "in_each_repeat", "bonds", "shortest_bond_A", "mean_bond_A", "voronoi_volume_A3", "bader_charge_e"], "rows": [["Al", 0.13, 1, 7, 2.52, 2.6, 14.5, 2.21], ["Ir", 0.12, 1, 7, 2.52, 2.57, 14.3, -3.11], ["Al", 0.11, 1, 9, 2.56, 2.84, 16.8, 2.09], ["Ir", 0.47, 1, 9, 2.55, 2.81, 16.3, -2.0], ["Al", -1.14, 1, 6, 2.44, 2.63, 14.3, 2.09], ["Ir", -1.12, 1, 6, 2.44, 2.58, 14.2, -2.01], ["Ir", 1.37, 1, 6, 2.45, 2.58, 14.1, -1.92], ["Al", 1.38, 1, 6, 2.46, 2.57, 14.0, 2.13], ["Al", -1.31, 1, 7, 2.57, 2.68, 15.5, 2.14], ["Ir", -1.39, 1, 7, 2.58, 2.62, 15.3, -2.15], ["Ir", 1.67, 1, 7, 2.57, 2.61, 14.9, -2.08], ["Al", 1.6, 1, 7, 2.52, 2.62, 14.9, 2.22], ["Ir", "bulk", null, 8, 2.59, 2.59, 13.4, -2.33], ["Al", "bulk", null, 8, 2.59, 2.59, 13.4, 2.33]]}, "r²SCAN_other_forms": [{"repeat_in_coincidence_cells": 1, "boundary_energy_J_m2": 1.594, "excess_volume_A3_per_A2": 0.5}, {"repeat_in_coincidence_cells": 2, "boundary_energy_J_m2": 1.678, "excess_volume_A3_per_A2": 0.53}], "r²SCAN_structure": {"about": "The relaxed bicrystal, in Cartesian Å. One boundary lies at z = 12.54, and the other at about 0.", "cell": [[7.333, 0.0, 0.0], [0.0, 6.694, 0.0], [0.0, 0.0, 25.077]], "atoms": ["Al 1.83 1.31 0.11", "Ir 6.68 0.66 0.12", "Al 2.90 3.97 0.13", "Ir 5.40 4.61 0.47", "Ir 4.15 1.97 1.37", "Al 0.48 5.35 1.38", "Al 6.66 2.71 1.60", "Ir 2.95 6.03 1.67", "Al 5.40 6.64 2.20", "Ir 1.73 3.31 2.30", "Al 4.21 4.03 2.75", "Ir 0.54 0.69 2.84", "Al 2.96 1.30 3.40", "Ir 6.63 4.66 3.42", "Al 1.79 5.34 3.88", "Ir 5.43 2.00 3.95", "Ir 4.22 6.00 4.48", "Al 0.54 2.66 4.48", "Al 6.67 0.01 4.99", "Ir 3.00 3.34 5.03", "Ir 1.80 0.65 5.58", "Al 5.44 3.98 5.59", "Ir 0.56 4.68 6.10", "Al 4.24 1.33 6.12", "Ir 6.68 1.98 6.65", "Al 3.02 5.34 6.68", "Al 1.82 2.68 7.19", "Ir 5.47 6.01 7.21", "Ir 4.26 3.32 7.77", "Al 0.59 6.66 7.79", "Al 6.72 4.00 8.30", "Ir 3.05 0.67 8.32", "Ir 1.82 4.66 8.83", "Al 5.48 1.32 8.92", "Ir 0.64 2.01 9.32", "Al 4.31 5.36 9.40", "Ir 6.74 5.97 9.96", "Al 3.02 2.61 10.08", "Ir 5.56 3.34 10.50", "Al 1.88 0.05 10.58", "Ir 4.33 0.65 11.15", "Al 0.66 3.91 11.22", "Al 6.88 1.33 11.40", "Ir 3.11 4.68 11.41", "Al 5.51 5.38 12.65", "Ir 0.65 6.03 12.66", "Al 4.44 2.72 12.67", "Ir 1.94 2.08 13.01", "Ir 3.18 4.72 13.91", "Al 6.85 1.35 13.92", "Al 0.68 3.99 14.14", "Ir 4.38 0.66 14.21", "Al 1.93 0.05 14.74", "Ir 5.61 3.38 14.84", "Al 3.12 2.66 15.29", "Ir 6.80 6.00 15.38", "Al 4.37 5.39 15.94", "Ir 0.71 2.04 15.96", "Al 5.54 1.35 16.41", "Ir 1.90 4.69 16.49", "Ir 3.11 0.70 17.01", "Al 6.79 4.03 17.02", "Al 0.66 6.69 17.53", "Ir 4.33 3.35 17.57", "Ir 5.54 6.04 18.12", "Al 1.89 2.71 18.13", "Ir 6.77 2.01 18.64", "Al 3.09 5.36 18.65", "Ir 0.65 4.71 19.19", "Al 4.31 1.36 19.22", "Al 5.51 4.01 19.73", "Ir 1.86 0.68 19.75", "Ir 3.07 3.37 20.31", "Al 6.74 0.03 20.33", "Al 0.62 2.69 20.84", "Ir 4.28 6.02 20.86", "Ir 5.51 2.03 21.36", "Al 1.85 5.37 21.46", "Ir 6.70 4.69 21.86", "Al 3.03 1.33 21.94", "Ir 0.59 0.72 22.49", "Al 4.31 4.08 22.62", "Ir 1.77 3.35 23.04", "Al 5.45 6.64 23.11", "Ir 3.00 6.05 23.68", "Al 6.67 2.79 23.76", "Al 0.46 5.36 23.94", "Ir 4.22 2.02 23.95"]}, "run_times": ["search for the boundary's low forms, on the learned potential NEP89 (in LAMMPS) and the learned potential PET-MAD, 2 runs: 374 to 459 s each on 16 vCPUs (AMD EPYC).", "r²SCAN relaxation of the bulk, in our DFT code (2 atoms): 16 s on 16 vCPUs (AMD EPYC).", "r²SCAN relaxation of one form of the boundary, with single points of it and of the perfect crystal, in our DFT code, 3 runs (84 to 92 atoms): 437 to 605 s each on 16 vCPUs (AMD EPYC, Intel Xeon).", "r²SCAN relaxation of one form of the boundary, with single points of it and of the perfect crystal, in our DFT code (180 atoms): 677 s on 32 vCPUs (AMD EPYC).", "r²SCAN single points of the bicrystal and the perfect crystal, in our DFT code, 2 runs (88 to 92 atoms): 1,596 to 1,749 s each on 16 vCPUs (AMD EPYC, Intel Xeon).", "search for the weakest cut, on the learned potential PET-MAD (88 atoms): 87 s on 16 vCPUs (AMD EPYC).", "r²SCAN relaxation and single point of the cleaved cell, in our DFT code, 2 runs (88 atoms): 558 to 860 s each on 32 vCPUs (AMD EPYC).", "PBEsol relaxation of the bulk, in our DFT code (2 atoms): 14 s on 16 vCPUs (AMD EPYC).", "PBEsol single points of the bicrystal and the perfect crystal, in our DFT code (88 atoms): 629 s on 16 vCPUs (AMD EPYC).", "PBEsol single point of the cleaved cell, in our DFT code (88 atoms): 205 s on 32 vCPUs (Intel Xeon).", "RPBE relaxation of the bulk, in our DFT code (2 atoms): 12 s on 16 vCPUs (AMD EPYC).", "RPBE single points of the bicrystal and the perfect crystal, in our DFT code (88 atoms): 589 s on 16 vCPUs (AMD EPYC).", "RPBE single point of the cleaved cell, in our DFT code (88 atoms): 182 s on 32 vCPUs (AMD EPYC).", "r²SCAN single points of the bicrystal and the perfect crystal, in our DFT code (180 atoms): 2,892 s on 32 vCPUs (AMD EPYC)."]}